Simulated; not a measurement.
{"material": "P6₃/m Ba₄Ta₂O₉(0001) on Fd-3m ZnCr₂O₄(111)", "family": "junctions of semiconductors and insulators", "design": {"substrate": "ZnCr2O4", "film": "Ba4Ta2O9", "fit": 1}, "method": "One abrupt interface between two stoichiometric slabs in vacuum, at 0 K, with the film strained to the substrate. Indices are on the axes of each space group's standard setting. Each crystal was relaxed beforehand in r²SCAN+rVV10 in VASP. The learned potential PET-MAD ranked its faces and endings, and with D3 chose the arrangement, and but for magnetic metals and some other magnets set the film's thinning and inner displacements and each slab's far face, which DFT holds as they are. r²SCAN+rVV10 in our DFT code (PAW, 480 eV, dipole correction) relaxed up to 6 Å on each side of the interface, and the same atoms of each slab alone, for up to three pairs of endings. The values are those of the pair with the highest work of separation less the cost of its two cuts, which is the potential's less what the bare slabs gain in DFT. Band edges are those of the unstrained bulk crystals in HSE06, plus any spin–orbit shift from r²SCAN in VASP, lined up by the atoms' potentials in each slab's middle, and followed to the interface along any field there.", "check_against_measurements": {"summary": "The valence offsets were compared with published measurements on 103 pairs, whatever face was measured, and the conduction offsets on 40, many of them derived from measured gaps. They were 0.91 and 0.93 eV off (root mean square). Half of the valence offsets were within 0.38 eV, but 19 missed by over 1 eV, and the worst by 3.9 eV. Sorted afterwards, those with a face that is said to be made neutral by a partly filled plane, or with a warning of a field, did no better than predicting no change, and those with a gap of over 6 eV were about 1.2 eV off. The work and the dipole are unchecked. About a fifth of the library was added after this comparison: most of its magnets, ordered alloys and semimetals, every crystal of over 24 atoms, and those with Pr, Nd or a noble gas.", "properties": {"valence offset": {"bar": "missed, with a mean error in a change of 0.92 eV, against a bar of 0.35 and 1.76 for predicting no change", "least_change_taken_as_resolved": "0.95 eV"}, "conduction offset": {"bar": "missed, with a mean error in a change of 0.70 eV, against a bar of 0.35 and 1.42 for predicting no change", "least_change_taken_as_resolved": "0.95 eV"}}}, "warnings": ["HSE06 can miss a magnet's gap by over 1 eV. It makes those of iron(III)'s and chromium(III)'s oxides too wide, and those of manganese(II)'s compounds too narrow.", "Only those faces of Ba₄Ta₂O₉ that have small cells were tried, so it may have one of lower energy.", "Nothing tests how far the two crystals would react in time, or whether this interface could be grown. Other faces, endings or oxygen contents can give very different values."], "caution": "Some of these results are doubtful; see the notes after them.", "substrate": {"formula": "ZnCr2O4", "space_group": "Fd-3m", "lattice_lengths_A": [8.343, 8.343, 8.243], "face": "(111)", "cells_in_the_ending": 2, "outer_planes_before_relaxing": "O, Cr at 1.2 Å, Zn₂ at 1.8 Å, O₇ at 2.5 Å", "on_the_relaxed_bare_face": "each element's outermost atom lies at a depth of 0.0 Å for O, 1.1 Å for Cr and 1.3 Å for Zn", "space_group_note": "The group is that without the spins. The cell was relaxed in a magnetic order of lower symmetry.", "hse06_gap_eV": 4.26, "r2scan_rvv10_gap_without_spin_orbit_coupling_eV": 2.34, "spin_orbit_coupling_included": false, "bare_ionisation_energy_eV": 7.04, "bare_electron_affinity_eV": 2.78}, "film": {"formula": "Ba4Ta2O9", "space_group": "P6_3/m", "lattice_lengths_A": [6.069, 6.069, 16.417], "face": "(0001)", "cells_in_the_ending": 2, "outer_planes_before_relaxing": "Ba, O₆ at 1.8 Å, Ba₂ at 2.2 Å, Ta₂ at 2.6 Å", "on_the_relaxed_bare_face": "each element's outermost atom lies at a depth of 0.0 Å for Ba, 1.3 Å for O and 2.4 Å for Ta", "note": "The lattice lengths are the unstrained crystal's, and the bare levels the strained film's.", "hse06_gap_eV": 5.6, "r2scan_rvv10_gap_without_spin_orbit_coupling_eV": 4.56, "spin_orbit_coupling_included": true, "bare_ionisation_energy_eV": 4.0, "bare_electron_affinity_eV": -1.6}, "fit": "2 cells of Ba₄Ta₂O₉(0001) on 2 of ZnCr₂O₄(111), with [11-20] along [10-1], in 59.8 Å² and 202 atoms; the film is strained by −2.8% and −3.6% in the plane and +3.3% along its normal", "values": {"valence_offset_eV": -1.18, "conduction_offset_eV": 0.17, "work_of_separation_J_per_m2": 1.08, "shortest_distance_across_A": 1.86, "interface_dipole_eV": -4.22, "alignment": "straddling (type I), with the lower conduction edge in ZnCr₂O₄ and the higher valence edge in ZnCr₂O₄"}, "standard_errors": {}, "definitions": {"valence_offset_eV": "The film's valence edge less the substrate's.", "conduction_offset_eV": "The film's conduction edge less the substrate's.", "work_of_separation_J_per_m2": "The energy to part the interface into two relaxed slabs, with the film still strained.", "shortest_distance_across_A": "The shortest distance between an atom of the substrate and one of the film.", "interface_dipole_eV": "How far joining raises the film's levels against the substrate's, from where a common vacuum level puts them."}, "search": ["the learned potential PET-MAD, with D3's dispersion, relaxed 32 placings of 2 pairs of endings, and has a work of separation of 1.27 J/m² for this one", "ZnCr₂O₄(111) is made neutral by a partly filled outer plane, and ends, before relaxing and in 2 cells of its face, in O, Cr at 1.2 Å, Zn₂ at 1.8 Å, O₇ at 2.5 Å", "Ba₄Ta₂O₉(0001) is made neutral by a partly filled outer plane, and ends, before relaxing and in 2 cells of its face, in Ba, O₆ at 1.8 Å, Ba₂ at 2.2 Å, Ta₂ at 2.6 Å", "the potential has no spin, and was given Ga in place of Cr"], "other_endings": ["in the same DFT with ZnCr₂O₄ ending in O, Cr at 1.3 Å, Zn₂ at 1.9 Å, O₇ at 2.5 Å, which ranks 0.26 J/m² behind: valence offset +0.26 eV, conduction offset +1.61 eV, dipole −2.59 eV and work of separation 0.86 J/m², with a bare ionisation energy of 6.85 eV for ZnCr₂O₄ and O–Cr nearest across (its joined cell's furthest atom, of O, moved 2.10 Å; less sure, for a rearranged joined cell and a rearranged bare slab)"], "bonding": "shortest distance across 1.86 Å (O–Cr, the film's atom first); contacts within 1.17 times their covalent radii and 0.7 Å of both atoms' shortest: O–Cr 1.7 per nm² at 1.86 Å, O–Zn 3.3 per nm² at 2.02–2.07 Å, Ba–O 11.7 per nm² at 2.44–3.18 Å, Ba–Cr 5.0 per nm² at 3.11–3.65 Å", "magnetism": ["bulk ZnCr₂O₄ is antiferromagnetic, with 2.8 µB on Cr, which came lowest from 2 collinear starts in VASP's r²SCAN before it was relaxed, by 16 meV for each magnetic atom; longer and non-collinear orders weren't tried, and the real crystal's may differ", "in our DFT code's spheres, which differ from VASP's, its magnetic atoms nearest the interface have 1.8 µB on Cr, against 2.1 µB on Cr at the bare face; inside the slab they have 2.4 µB on Cr", "ZnCr₂O₄'s cells are counted as magnetic ones, and its slab's moments needn't cancel", "ZnCr₂O₄'s edges leave out spin–orbit coupling", "with spins started as in the bulk, the joined cell has 0.0 µB, and its parts 0.0"], "moments_of_the_structures_atoms_bohr_magnetons": [0.04, -2.13, -0.01, 0.0, -0.02, -0.05, -0.0, 0.02, 0.01, 0.01, 0.0, 2.3, 2.36, -2.36, 2.32, 2.27, -2.22, 0.0, -0.0, 0.01, 0.01, -0.0, -0.01, -0.0, -0.02, -0.0, -0.0, -2.39, -2.37, -0.0, -0.0, -0.01, -0.01, -0.01, -0.01, 0.01, 0.01, 0.01, 0.01, 2.4, 2.4, -2.4, 2.4, 2.4, -2.4, 0.01, 0.01, 0.01, 0.01, -0.01, -0.01, -0.01, -0.01, 0.0, 0.0, -2.4, -2.4, -0.0, 0.0, -0.01, -0.01, -0.01, -0.01, 0.01, 0.01, 0.01, 0.01, 2.4, 2.4, -2.4, 2.4, 2.4, -2.4, 0.01, 0.01, 0.01, 0.01, -0.01, -0.02, -0.01, -0.01, -0.0, -0.0, -2.34, -2.36, -0.0, 0.0, -0.0, -0.02, -0.01, -0.01, 0.02, 0.01, 0.01, 0.0, 2.39, 2.19, -2.56, 2.35, 2.33, -2.38, 0.01, 0.01, 0.03, 0.04, -0.0, -0.0, -0.01, 0.0, 0.0, -1.75, 0.01, -0.0, 0.0, 0.0, 0.0, 0.0, 0.0, 0.0, -0.0, -0.0, -0.0, -0.0, -0.0, 0.0, 0.0, 0.0, 0.0, 0.0, 0.0, 0.0, -0.0, -0.0, 0.0, 0.0, 0.0, 0.0, 0.0, 0.0, 0.0, 0.0, -0.0, 0.0, -0.0, -0.0, 0.0, 0.0, -0.0, 0.0, -0.0, -0.0, -0.0, 0.0, 0.0, -0.0, 0.0, 0.0, -0.0, -0.0, 0.0, 0.0, -0.0, 0.0, -0.0, 0.0, -0.0, 0.0, -0.0, -0.0, -0.0, -0.0, -0.0, -0.0, -0.0, 0.0, -0.0, 0.0, -0.0, 0.0, -0.0, -0.0, -0.0, -0.0, -0.0, -0.0, 0.0, 0.0, -0.0, -0.0, 0.0, -0.0, -0.01, -0.0, -0.0, -0.0, 0.0, -0.0, -0.0, -0.0, -0.0, -0.0, -0.02], "structure": {"cell_A": [[5.864, 0.0, 0.0], [-0.07, 10.197, 0.0], [0.0, 0.0, 60.48]], "symbols": "O Cr Zn Zn O O O O O O O Cr Cr Cr Cr Cr Cr O O O O O O O O Zn Zn Cr Cr Zn Zn O O O O O O O O Cr Cr Cr Cr Cr Cr O O O O O O O O Zn Zn Cr Cr Zn Zn O O O O O O O O Cr Cr Cr Cr Cr Cr O O O O O O O O Zn Zn Cr Cr Zn Zn O O O O O O O O Cr Cr Cr Cr Cr Cr O O O O O O O Zn Zn Cr O Ba O O O O O O Ba Ba Ta Ta Ba O O O Ba O O O Ta Ta Ba Ba O O O O O O Ba Ba O O O O O O Ba Ba Ta Ta Ba O O O Ba O O O Ta Ta Ba Ba O O O O O O Ba Ba O O O O O O Ba Ba Ta Ta Ba O O O Ba O O O Ta Ta Ba Ba O O O O O O Ba", "substrate_atoms": 112, "positions_from_the_learned_potential_A": [[0.06, 9.35, 7.48], [4.68, 9.46, 8.73], [1.47, 9.62, 8.66], [4.53, 6.02, 9.65], [4.5, 7.9, 9.91], [3.11, 10.09, 9.5], [0.24, 5.1, 9.99], [0.04, 0.06, 10.06], [2.95, 5.1, 9.98], [1.54, 7.86, 10.02], [4.55, 2.71, 10.13], [1.59, 6.08, 10.85], [0.09, 8.62, 11.14], [3.0, 8.61, 11.03], [4.62, 1.05, 11.07], [3.17, 3.62, 11.12], [0.03, 3.64, 11.15], [4.4, 9.5, 12.06], [1.6, 4.24, 12.04], [0.22, 6.99, 12.2], [3.19, 1.89, 12.16], [1.57, 9.31, 12.25], [2.88, 6.98, 12.18], [4.51, 4.25, 12.36], [0.03, 1.94, 12.26], [4.48, 6.14, 12.9], [1.62, 0.97, 12.87], [1.56, 7.72, 13.46], [4.51, 2.63, 13.5], [4.46, 9.43, 14.06], [1.57, 4.32, 14.04], [1.53, 6.17, 14.72], [0.19, 8.48, 14.72], [4.5, 1.08, 14.72], [3.16, 3.38, 14.72], [2.88, 8.5, 14.75], [-0.02, 3.4, 14.75], [4.47, 6.01, 14.84], [1.57, 0.91, 14.84], [4.49, 4.32, 15.88], [3.0, 6.87, 15.88], [0.07, 6.87, 15.88], [1.52, 9.42, 15.88], [0.11, 1.77, 15.88], [3.04, 1.77, 15.88], [1.54, 7.72, 16.92], [4.5, 2.62, 16.92], [3.12, 5.23, 17.01], [0.23, 0.13, 17.01], [4.47, 7.56, 17.03], [5.81, 5.25, 17.03], [1.57, 2.46, 17.03], [2.91, 0.15, 17.03], [1.54, 4.31, 17.68], [4.43, 9.41, 17.68], [4.45, 6.0, 18.28], [1.55, 0.9, 18.28], [1.5, 7.7, 18.88], [4.47, 2.6, 18.88], [4.43, 4.45, 19.52], [3.09, 6.75, 19.52], [1.46, 9.55, 19.52], [0.19, 1.66, 19.52], [5.78, 6.77, 19.55], [2.88, 1.68, 19.55], [1.5, 4.29, 19.63], [4.4, 9.38, 19.63], [1.52, 2.59, 20.67], [0.04, 5.14, 20.67], [2.97, 5.14, 20.67], [4.42, 7.69, 20.67], [3.0, 0.04, 20.67], [0.07, 0.04, 20.67], [4.43, 5.99, 21.72], [1.54, 0.89, 21.72], [0.16, 3.5, 21.8], [3.05, 8.6, 21.8], [1.5, 5.83, 21.83], [2.84, 3.52, 21.83], [4.47, 0.73, 21.83], [5.74, 8.62, 21.83], [4.44, 2.58, 22.46], [1.48, 7.68, 22.49], [1.5, 4.3, 23.03], [4.37, 9.38, 23.08], [4.44, 5.95, 23.75], [1.49, 0.68, 23.63], [1.47, 2.58, 24.15], [0.14, 4.86, 24.27], [4.31, 7.84, 24.24], [3.04, 10.13, 24.4], [2.83, 4.97, 24.43], [5.68, 10.1, 24.41], [4.39, 2.57, 24.49], [1.51, 7.64, 24.47], [4.4, 0.79, 25.65], [2.79, 3.2, 25.32], [0.13, 3.21, 25.31], [1.42, 5.88, 25.59], [-0.04, 8.42, 25.43], [2.92, 8.47, 25.49], [1.46, 4.14, 26.46], [4.36, 9.25, 26.61], [3.02, 1.8, 26.64], [5.65, 6.65, 26.1], [5.69, 1.85, 26.62], [1.4, 9.2, 26.72], [2.77, 6.94, 26.8], [1.39, 0.91, 27.29], [4.61, 7.12, 27.68], [1.7, 7.95, 28.1], [0.41, 6.82, 28.54], [1.08, 8.83, 53.0], [2.25, 7.62, 51.36], [5.02, 8.35, 51.66], [4.31, 5.57, 51.39], [5.52, 2.71, 51.37], [2.51, 3.02, 51.32], [1.39, 0.35, 51.41], [4.09, 0.54, 51.0], [1.04, 5.27, 51.14], [3.95, 7.17, 50.56], [1.16, 2.05, 50.53], [1.09, 8.87, 48.98], [5.42, 6.63, 49.12], [3.82, 8.71, 49.08], [2.81, 6.25, 49.04], [4.05, 3.79, 49.15], [2.55, 1.43, 49.01], [0.97, 3.58, 49.06], [5.79, 1.12, 49.03], [4.04, 7.18, 47.57], [1.14, 2.08, 47.57], [4.08, 0.38, 47.08], [1.11, 5.47, 47.08], [4.37, 5.57, 46.67], [2.45, 7.71, 46.71], [5.29, 8.28, 46.7], [1.48, 0.47, 46.67], [5.41, 2.61, 46.71], [2.39, 3.18, 46.7], [1.09, 8.88, 44.82], [4.06, 3.78, 44.82], [3.75, 1.99, 42.97], [5.61, 10.04, 42.94], [2.77, 9.47, 42.94], [0.78, 7.08, 42.97], [2.71, 4.94, 42.94], [5.73, 4.37, 42.94], [4.04, 7.18, 42.56], [1.15, 2.08, 42.56], [4.09, 0.37, 42.07], [1.12, 5.47, 42.07], [1.1, 8.87, 40.58], [2.67, 0.95, 40.58], [4.23, 9.06, 40.58], [5.28, 1.32, 40.58], [4.07, 3.77, 40.58], [5.56, 6.05, 40.58], [1.33, 3.96, 40.58], [2.32, 6.42, 40.58], [4.08, 0.37, 39.09], [1.12, 5.47, 39.09], [4.04, 7.18, 38.61], [1.14, 2.08, 38.61], [5.6, 10.05, 38.22], [2.76, 9.47, 38.22], [3.74, 1.99, 38.2], [2.7, 4.95, 38.22], [5.73, 4.37, 38.22], [0.78, 7.09, 38.2], [1.09, 8.88, 36.35], [4.06, 3.78, 36.35], [2.45, 7.72, 34.46], [5.29, 8.28, 34.46], [4.37, 5.57, 34.5], [5.42, 2.62, 34.46], [2.39, 3.18, 34.46], [1.48, 0.47, 34.5], [4.08, 0.38, 34.08], [1.11, 5.47, 34.08], [4.01, 7.19, 33.61], [1.14, 2.1, 33.58], [1.12, 8.99, 32.1], [5.4, 6.67, 32.01], [3.76, 8.77, 32.23], [2.83, 6.37, 32.1], [4.1, 3.73, 32.14], [2.5, 1.45, 32.06], [1.01, 3.64, 32.2], [5.81, 1.24, 32.01], [4.1, 7.51, 30.68], [1.2, 2.12, 30.59], [4.16, 0.54, 29.32], [1.27, 5.43, 30.26], [3.9, 6.02, 29.48], [2.62, 8.4, 29.65], [5.33, 8.71, 30.04], [1.3, 0.78, 29.26], [5.59, 3.07, 29.87], [2.64, 3.15, 29.89], [4.2, 4.01, 28.03]], "relaxed_positions_A": [[0.06, 9.35, 7.48], [4.68, 9.46, 8.73], [1.47, 9.62, 8.66], [4.53, 6.02, 9.65], [4.5, 7.9, 9.91], [3.11, 10.09, 9.5], [0.24, 5.1, 9.99], [0.04, 0.06, 10.06], [2.95, 5.1, 9.98], [1.54, 7.86, 10.02], [4.55, 2.71, 10.13], [1.59, 6.08, 10.85], [0.09, 8.62, 11.14], [3.0, 8.61, 11.03], [4.62, 1.05, 11.07], [3.17, 3.62, 11.12], [0.03, 3.64, 11.15], [4.4, 9.5, 12.06], [1.6, 4.24, 12.04], [0.22, 6.99, 12.2], [3.19, 1.89, 12.16], [1.57, 9.31, 12.25], [2.88, 6.98, 12.18], [4.51, 4.25, 12.36], [0.03, 1.94, 12.26], [4.48, 6.14, 12.9], [1.62, 0.97, 12.87], [1.56, 7.72, 13.46], [4.51, 2.63, 13.5], [4.46, 9.43, 14.06], [1.57, 4.32, 14.04], [1.53, 6.17, 14.72], [0.19, 8.48, 14.72], [4.5, 1.08, 14.72], [3.16, 3.38, 14.72], [2.88, 8.5, 14.75], [-0.02, 3.4, 14.75], [4.47, 6.01, 14.84], [1.57, 0.91, 14.84], [4.49, 4.32, 15.88], [3.0, 6.87, 15.88], [0.07, 6.87, 15.88], [1.52, 9.42, 15.88], [0.11, 1.77, 15.88], [3.04, 1.77, 15.88], [1.54, 7.72, 16.92], [4.5, 2.62, 16.92], [3.12, 5.23, 17.01], [0.23, 0.13, 17.01], [4.47, 7.56, 17.03], [5.81, 5.25, 17.03], [1.57, 2.46, 17.03], [2.91, 0.15, 17.03], [1.54, 4.31, 17.68], [4.43, 9.41, 17.68], [4.45, 6.0, 18.28], [1.55, 0.9, 18.28], [1.5, 7.7, 18.88], [4.47, 2.6, 18.88], [4.43, 4.45, 19.52], [3.09, 6.75, 19.52], [1.46, 9.55, 19.52], [0.19, 1.66, 19.52], [5.78, 6.77, 19.55], [2.88, 1.68, 19.55], [1.5, 4.29, 19.63], [4.4, 9.38, 19.63], [1.52, 2.59, 20.67], [0.04, 5.14, 20.67], [2.97, 5.14, 20.67], [4.42, 7.69, 20.67], [3.0, 0.04, 20.67], [0.07, 0.04, 20.67], [4.43, 5.99, 21.72], [1.54, 0.89, 21.72], [0.16, 3.5, 21.8], [3.05, 8.6, 21.8], [1.5, 5.83, 21.83], [2.84, 3.52, 21.83], [4.47, 0.73, 21.83], [5.74, 8.62, 21.83], [4.43, 2.58, 22.48], [1.47, 7.67, 22.49], [1.49, 4.27, 23.04], [4.35, 9.39, 23.07], [4.4, 5.96, 23.74], [1.44, 0.73, 23.64], [1.43, 2.63, 24.17], [0.14, 4.93, 24.27], [4.24, 7.85, 24.26], [2.98, 10.11, 24.33], [2.79, 5.01, 24.39], [5.64, 10.15, 24.39], [4.32, 2.53, 24.46], [1.38, 7.64, 24.45], [4.34, 0.85, 25.56], [2.73, 3.28, 25.35], [0.03, 3.29, 25.4], [1.34, 5.92, 25.51], [-0.16, 8.44, 25.43], [2.82, 8.51, 25.48], [1.42, 4.2, 26.49], [4.28, 9.3, 26.6], [2.95, 1.79, 26.6], [5.53, 6.64, 26.11], [5.61, 1.83, 26.7], [1.31, 9.21, 26.65], [2.69, 7.04, 26.83], [1.35, 0.94, 27.25], [4.56, 7.07, 27.69], [1.71, 8.08, 28.1], [0.55, 6.87, 28.41], [1.12, 8.78, 52.99], [2.3, 7.57, 51.34], [5.06, 8.3, 51.65], [4.35, 5.52, 51.38], [5.56, 2.66, 51.35], [2.55, 2.97, 51.31], [1.44, 0.3, 51.4], [4.13, 0.49, 50.98], [1.09, 5.22, 51.13], [4.0, 7.12, 50.55], [1.21, 2.0, 50.52], [1.13, 8.82, 48.97], [5.46, 6.58, 49.1], [3.86, 8.66, 49.06], [2.85, 6.2, 49.03], [4.09, 3.74, 49.13], [2.6, 1.38, 49.0], [1.01, 3.53, 49.04], [5.83, 1.07, 49.02], [4.08, 7.13, 47.55], [1.18, 2.03, 47.55], [4.13, 0.33, 47.07], [1.16, 5.42, 47.07], [4.42, 5.52, 46.65], [2.49, 7.66, 46.69], [5.34, 8.23, 46.69], [1.52, 0.42, 46.65], [5.46, 2.56, 46.69], [2.44, 3.13, 46.69], [1.14, 8.83, 44.81], [4.11, 3.73, 44.81], [3.79, 1.94, 42.95], [5.65, 9.99, 42.92], [2.81, 9.42, 42.93], [0.83, 7.03, 42.95], [2.75, 4.89, 42.92], [5.78, 4.32, 42.93], [4.09, 7.13, 42.54], [1.19, 2.03, 42.54], [4.13, 0.32, 42.06], [1.17, 5.42, 42.06], [1.14, 8.82, 40.57], [2.71, 0.9, 40.57], [4.28, 9.01, 40.57], [5.33, 1.27, 40.57], [4.11, 3.72, 40.57], [5.61, 6.0, 40.57], [1.38, 3.91, 40.57], [2.36, 6.37, 40.57], [4.13, 0.33, 39.08], [1.16, 5.42, 39.08], [4.09, 7.13, 38.59], [1.19, 2.03, 38.59], [5.65, 10.0, 38.21], [2.81, 9.42, 38.21], [3.79, 1.94, 38.19], [2.75, 4.9, 38.21], [5.78, 4.32, 38.21], [0.82, 7.04, 38.19], [1.14, 8.83, 36.33], [4.1, 3.73, 36.33], [2.49, 7.67, 34.44], [5.34, 8.23, 34.45], [4.42, 5.52, 34.48], [5.46, 2.57, 34.44], [2.44, 3.13, 34.45], [1.52, 0.42, 34.48], [4.12, 0.33, 34.07], [1.16, 5.43, 34.07], [4.06, 7.14, 33.61], [1.18, 2.05, 33.57], [1.15, 8.95, 32.12], [5.47, 6.62, 32.0], [3.82, 8.73, 32.22], [2.9, 6.3, 32.06], [4.14, 3.67, 32.14], [2.55, 1.4, 32.05], [1.06, 3.6, 32.17], [5.87, 1.18, 32.0], [4.15, 7.47, 30.69], [1.25, 2.06, 30.58], [4.25, 0.52, 29.19], [1.29, 5.4, 30.22], [4.08, 6.02, 29.41], [2.59, 8.25, 29.74], [5.36, 8.65, 29.97], [1.38, 0.71, 29.25], [5.63, 2.99, 29.85], [2.67, 3.14, 29.89], [4.19, 3.91, 28.02]], "largest_force_eV_per_A": 0.217}, "notes_on_the_results": {"warnings": ["Alone, the slab of ZnCr₂O₄ has states deep in its gap, as a face that isn't fully reconstructed does. Its bare levels, the dipole and the work may therefore be far from a real surface's, and so may the line-up where the crystals hardly bond.", "The slab of Ba₄Ta₂O₉ carries a field, by which its levels are put 0.26 eV lower at the interface than in its middle. The values are less sure for that.", "Ba₄Ta₂O₉'s bare levels, and so the dipole, are those of its partly filled plane, and may be far from a real surface's. So may the line-up, where the crystals hardly bond.", "The joined cell has next to no gap in r²SCAN, so the offsets depend on how the states there are filled.", "The joined cell has rearranged, moving an atom of O in ZnCr₂O₄ by 1.3 Å, and another search could end elsewhere.", "Alone, the slab of ZnCr₂O₄ has rearranged, moving an atom of O by 2.3 Å. Its bare levels are that slab's, and the work is measured against it.", "Relaxation hadn't settled in the joined cell (0.22 eV/Å)."]}, "run_times": ["structure search with the learned potential PET-MAD and D3 (202 atoms): 620 s on 16 vCPUs (Intel Xeon).", "r²SCAN+rVV10 potentials and edges of a bulk crystal in our DFT code, 2 runs (14 to 30 atoms): 9 to 23 s each on 16 vCPUs (AMD EPYC).", "HSE06 band edges of a bulk crystal in our DFT code (14 atoms): 87 s on 16 vCPUs (AMD EPYC).", "HSE06 band edges of a bulk crystal in our DFT code (30 atoms): 21 s on 60 vCPUs (AMD EPYC).", "r²SCAN+rVV10 relaxation of a slab in our DFT code, 5 runs (202 atoms): 983 to 4,042 s each on 60 vCPUs (AMD EPYC, Intel Xeon).", "r²SCAN+rVV10 single point of a slab in our DFT code, 2 runs (202 atoms): 422 to 879 s each on 60 vCPUs (AMD EPYC).", "r²SCAN+rVV10 relaxation of a slab in our DFT code, 3 runs (90 to 112 atoms): 196 to 1,435 s each on 16 vCPUs (AMD EPYC).", "r²SCAN+rVV10 single point of a slab in our DFT code, 3 runs (90 to 112 atoms): 44 to 273 s each on 16 vCPUs (AMD EPYC, Intel Xeon)."]}